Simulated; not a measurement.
{"material": "Pnna GeAsSe(001) on P-4m2 HgCdTe₂(100) [zincblende (110)]", "family": "junctions of semiconductors and insulators", "design": {"substrate": "HgCdTe2", "film": "GeAsSe", "fit": 1}, "method": "One abrupt interface between two stoichiometric slabs in vacuum, at 0 K, with the film strained to the substrate. Indices are on the axes of each space group's standard setting. Each crystal was relaxed beforehand in r²SCAN+rVV10 in VASP. The learned potential PET-MAD ranked its faces and endings, and with D3 chose the arrangement, and but for magnetic metals and some other magnets set the film's thinning and inner displacements and each slab's far face, which DFT holds as they are. r²SCAN+rVV10 in our DFT code (PAW, 480 eV, dipole correction) relaxed up to 6 Å on each side of the interface, and the same atoms of each slab alone, for up to three pairs of endings. The values are those of the pair with the highest work of separation less the cost of its two cuts, which is the potential's less what the bare slabs gain in DFT. Band edges are those of the unstrained bulk crystals in HSE06, plus any spin–orbit shift from r²SCAN in VASP, lined up by the atoms' potentials in each slab's middle, and followed to the interface along any field there.", "check_against_measurements": {"summary": "The valence offsets were compared with published measurements on 103 pairs, whatever face was measured, and the conduction offsets on 40, many of them derived from measured gaps. They were 0.91 and 0.93 eV off (root mean square). Half of the valence offsets were within 0.38 eV, but 19 missed by over 1 eV, and the worst by 3.9 eV. Sorted afterwards, those with a face that is said to be made neutral by a partly filled plane, or with a warning of a field, did no better than predicting no change, and those with a gap of over 6 eV were about 1.2 eV off. The work and the dipole are unchecked. About a fifth of the library was added after this comparison: most of its magnets, ordered alloys and semimetals, every crystal of over 24 atoms, and those with Pr, Nd or a noble gas.", "properties": {"valence offset": {"bar": "missed, with a mean error in a change of 0.92 eV, against a bar of 0.35 and 1.76 for predicting no change", "least_change_taken_as_resolved": "0.95 eV"}, "conduction offset": {"bar": "missed, with a mean error in a change of 0.70 eV, against a bar of 0.35 and 1.42 for predicting no change", "least_change_taken_as_resolved": "0.95 eV"}}}, "warnings": ["Spin–orbit coupling may close or invert HgCdTe₂'s gap, which these edges don't allow for, so they may be out by a few tenths of an eV.", "Under this face, HgCdTe₂'s ordered cell has planes with unlike shares of Hg and Cd, where a random alloy's are alike. So its bare levels and the values belong to this ordering and ending, and needn't be the alloy's.", "HgCdTe₂ is a small ordered cell, which stands for a crystal whose mixed atoms are usually disordered. Its gap and band edges may differ from a random one's by a few tenths of an eV.", "Nothing tests how far the two crystals would react in time, or whether this interface could be grown. Other faces, endings or oxygen contents can give very different values."], "substrate": {"formula": "HgCdTe2", "space_group": "P-4m2", "lattice_lengths_A": [4.609, 4.609, 6.555], "face": "(100)", "cells_in_the_ending": 1, "outer_planes_before_relaxing": "CdTe, HgTe at 2.3 Å", "on_the_relaxed_bare_face": "each element's outermost atom lies at a depth of 0.0 Å for Te, 0.8 Å for Cd and 2.4 Å for Hg", "hse06_gap_eV": 0.43, "r2scan_rvv10_gap_without_spin_orbit_coupling_eV": 0.29, "spin_orbit_coupling_included": true, "bare_ionisation_energy_eV": 5.1, "bare_electron_affinity_eV": 4.67}, "film": {"formula": "GeAsSe", "space_group": "Pnna", "lattice_lengths_A": [5.091, 10.189, 11.843], "face": "(001)", "cells_in_the_ending": 1, "outer_planes_before_relaxing": "As₂Se₂, Ge₃ at 1.6 Å, Ge at 1.8 Å", "on_the_relaxed_bare_face": "each element's outermost atom lies at a depth of 0.0 Å for Se, 0.2 Å for As and 1.5 Å for Ge", "note": "The lattice lengths are the unstrained crystal's, and the bare levels the strained film's.", "hse06_gap_eV": 2.28, "r2scan_rvv10_gap_without_spin_orbit_coupling_eV": 1.83, "spin_orbit_coupling_included": true, "bare_ionisation_energy_eV": 5.98, "bare_electron_affinity_eV": 3.7}, "fit": "3 cells of GeAsSe(001) on 5 of HgCdTe₂(100), with [110] along [02-1], in 151.1 Å² and 244 atoms; the film is strained by +1.2% and −4.1% in the plane and +1.5% along its normal", "values": {"valence_offset_eV": -0.86, "conduction_offset_eV": 0.98, "work_of_separation_J_per_m2": 0.18, "shortest_distance_across_A": 3.46, "interface_dipole_eV": 0.01, "alignment": "straddling (type I), with the lower conduction edge in HgCdTe₂ and the higher valence edge in HgCdTe₂"}, "standard_errors": {"valence_offset_eV": 0.08, "conduction_offset_eV": 0.08, "interface_dipole_eV": 0.03}, "definitions": {"valence_offset_eV": "The film's valence edge less the substrate's.", "conduction_offset_eV": "The film's conduction edge less the substrate's.", "work_of_separation_J_per_m2": "The energy to part the interface into two relaxed slabs, with the film still strained.", "shortest_distance_across_A": "The shortest distance between an atom of the substrate and one of the film.", "interface_dipole_eV": "How far joining raises the film's levels against the substrate's, from where a common vacuum level puts them.", "standard_errors": "Rough allowances for tied endings, a field in a slab, charge in r²SCAN's bands or a semimetal's gap on the k-mesh. They aren't statistical, and leave out the method's own error."}, "search": ["the learned potential PET-MAD, with D3's dispersion, relaxed 32 placings of 2 pairs of endings, and has a work of separation of 0.19 J/m² for this one", "HgCdTe₂ ends, before relaxing and in one cell of its face, in CdTe, HgTe at 2.3 Å", "GeAsSe ends, before relaxing and in one cell of its face, in As₂Se₂, Ge₃ at 1.6 Å, Ge at 1.8 Å", "HgCdTe₂'s indices are on its ordered cell's axes, and its (100) is the (110) face of its parent zincblende"], "other_endings": ["in the same DFT with HgCdTe₂ ending in HgTe, CdTe at 2.3 Å, which ranks 0.00 J/m² behind: valence offset −0.71 eV, conduction offset +1.14 eV, dipole +0.07 eV and work of separation 0.17 J/m², with a bare ionisation energy of 5.21 eV for HgCdTe₂ and Se–Te nearest across (its joined cell's furthest atom, of Hg, moved 0.78 Å)", "another pair of endings ties with the first, in this ranking or in the potential's alone, so its values could have come first"], "bonding": "shortest distance across 3.46 Å (Se–Te, the film's atom first); contacts within 1.17 times their covalent radii and 0.7 Å of both atoms' shortest: none", "structure": {"cell_A": [[-9.218, 6.555, 0.0], [-4.609, -13.11, 0.0], [0.0, 0.0, 60.48]], "symbols": "Hg Te Cd Te Hg Te Cd Te Hg Te Cd Te Hg Te Cd Te Hg Te Cd Te Hg Te Cd Te Hg Te Cd Te Hg Te Cd Te Hg Te Cd Te Hg Te Cd Te Hg Te Cd Te Hg Te Cd Te Hg Te Cd Te Hg Te Cd Te Hg Te Cd Te Hg Te Cd Te Hg Te Cd Te Hg Te Cd Te Hg Te Cd Te Hg Te Cd Te Hg Te Cd Te Hg Te Cd Te Hg Te Cd Te Hg Te Cd Te Hg Te Cd Te Se Se As As Ge Ge Ge Ge As As Se Se Se Se As As Ge Ge Ge Ge As As Se Se Se Se As As Ge Ge Ge Ge As As Se Se Se Se As As Ge Ge Ge Ge As As Se Se Se Se As As Ge Ge Ge Ge As As Se Se Se Se As As Ge Ge Ge Ge As As Se Se Se Se As As Ge Ge Ge Ge As As Se Se Se Se As As Ge Ge Ge Ge As As Se Se Se Se As As Ge Ge Ge Ge As As Se Se Se Se As As Ge Ge Ge Ge As As Se Se Se Se As As Ge Ge Ge Ge As As Se Se Se Se As As Ge Ge Ge Ge As As Se Se", "substrate_atoms": 100, "positions_from_the_learned_potential_A": [[-9.22, -7.0, 8.13], [-6.92, -1.78, 7.33], [-6.91, -3.2, 9.77], [-9.22, -4.85, 9.87], [-9.22, -6.56, 12.15], [-6.91, -1.65, 12.15], [-6.91, -3.28, 14.45], [-9.22, -4.91, 14.45], [-9.22, -6.56, 16.76], [-6.91, -1.65, 16.76], [-6.91, -3.28, 19.06], [-9.22, -4.91, 19.06], [-9.22, -6.56, 21.37], [-6.91, -1.65, 21.37], [-6.91, -3.28, 23.67], [-9.22, -4.91, 23.67], [-9.18, -6.43, 26.1], [-6.92, -1.58, 25.94], [-6.91, -3.68, 27.75], [-9.19, -5.06, 28.53], [-9.22, -0.45, 8.13], [-6.92, 4.78, 7.33], [-6.91, 3.36, 9.77], [-9.22, 1.7, 9.87], [-9.22, 0.0, 12.15], [-6.91, 4.91, 12.15], [-6.91, 3.28, 14.45], [-9.22, 1.65, 14.45], [-9.22, 0.0, 16.76], [-6.91, 4.91, 16.76], [-6.91, 3.28, 19.06], [-9.22, 1.65, 19.06], [-9.22, 0.0, 21.37], [-6.91, 4.91, 21.37], [-6.91, 3.28, 23.67], [-9.22, 1.65, 23.67], [-9.21, 0.12, 26.09], [-11.49, -8.14, 25.93], [-6.9, 2.89, 27.75], [-9.22, 1.55, 28.48], [-4.61, -7.0, 8.13], [-2.31, -1.78, 7.33], [-2.3, -3.2, 9.77], [-4.61, -4.85, 9.87], [-4.61, -6.56, 12.15], [-2.3, -1.65, 12.15], [-2.3, -3.28, 14.45], [-4.61, -4.91, 14.45], [-4.61, -6.56, 16.76], [-2.3, -1.65, 16.76], [-2.3, -3.28, 19.06], [-4.61, -4.91, 19.06], [-4.61, -6.56, 21.37], [-2.3, -1.65, 21.37], [-2.3, -3.28, 23.67], [-4.61, -4.91, 23.67], [-4.6, -6.42, 26.1], [-2.32, -1.57, 25.93], [-2.32, -3.64, 27.77], [-4.61, -5.02, 28.52], [-4.61, -0.45, 8.13], [-6.92, -8.33, 7.33], [-6.91, -9.75, 9.77], [-4.61, 1.7, 9.87], [-4.61, 0.0, 12.15], [-6.91, -8.2, 12.15], [-6.91, -9.83, 14.45], [-4.61, 1.65, 14.45], [-4.61, 0.0, 16.76], [-6.91, -8.2, 16.76], [-6.91, -9.83, 19.06], [-4.61, 1.65, 19.06], [-4.61, 0.0, 21.37], [-6.91, -8.2, 21.37], [-6.91, -9.83, 23.67], [-4.61, 1.65, 23.67], [-4.62, 0.14, 26.09], [-6.89, -8.14, 25.93], [-6.88, -10.25, 27.73], [-4.59, 1.52, 28.51], [-9.22, 6.11, 8.13], [-11.52, -1.78, 7.33], [-11.52, -3.2, 9.77], [-4.61, -11.41, 9.87], [0.0, 0.0, 12.15], [-11.52, -1.65, 12.15], [-11.52, -3.28, 14.45], [-4.61, -11.46, 14.45], [0.0, 0.0, 16.76], [-11.52, -1.65, 16.76], [-11.52, -3.28, 19.06], [-4.61, -11.46, 19.06], [0.0, 0.0, 21.37], [-11.52, -1.65, 21.37], [-11.52, -3.28, 23.67], [-4.61, -11.46, 23.67], [-4.59, -13.03, 26.06], [-11.51, -1.57, 25.92], [-11.45, -3.68, 27.7], [-4.54, -11.58, 28.43], [-3.07, 0.09, 53.15], [-9.18, -6.19, 53.15], [-5.72, -7.36, 52.9], [-6.54, -9.68, 52.91], [-1.52, -0.87, 51.65], [-7.49, -6.42, 51.49], [-4.77, -10.61, 51.49], [-8.43, -9.61, 51.3], [-7.25, -4.51, 50.04], [-5.0, -12.52, 50.04], [-3.94, 1.72, 49.78], [-8.33, -7.83, 49.79], [-6.02, -6.75, 47.07], [-6.23, -10.29, 47.07], [-2.7, -0.51, 46.85], [-9.55, -5.6, 46.84], [-6.12, -8.52, 45.55], [-2.45, 1.39, 45.37], [-9.8, -7.51, 45.37], [-13.03, -6.34, 45.22], [-4.22, 2.34, 43.95], [-8.03, -8.45, 43.95], [-6.89, -5.12, 43.71], [-5.35, -11.91, 43.72], [-3.05, 0.12, 41.07], [-9.2, -6.22, 41.08], [-5.72, -7.35, 40.85], [-6.53, -9.67, 40.85], [-1.51, -0.87, 39.58], [-7.5, -6.42, 39.42], [-4.76, -10.61, 39.42], [-8.43, -9.61, 39.25], [-7.25, -4.51, 37.95], [-5.01, -12.52, 37.95], [-3.93, 1.73, 37.72], [-8.33, -7.84, 37.72], [-6.06, -6.69, 34.97], [-6.26, -10.22, 35.08], [-2.72, -0.54, 34.8], [-9.58, -5.6, 34.72], [-6.17, -8.5, 33.49], [-2.51, 1.43, 33.44], [-9.85, -7.5, 33.26], [-13.08, -6.32, 33.13], [-4.26, 2.31, 31.99], [-8.06, -8.48, 31.89], [-6.91, -5.09, 31.59], [-5.48, -11.9, 31.72], [-7.68, -2.1, 53.15], [-9.18, 4.74, 53.15], [-5.72, 3.57, 52.9], [-6.54, 1.25, 52.91], [-6.13, -3.05, 51.65], [-7.49, 4.51, 51.49], [-4.77, 0.32, 51.49], [-8.43, 1.31, 51.3], [-11.86, -6.69, 50.04], [-5.0, -1.6, 50.04], [-8.55, -0.46, 49.78], [-8.33, 3.09, 49.79], [-6.02, 4.18, 47.07], [-6.23, 0.63, 47.07], [-7.31, -2.7, 46.85], [-9.55, 5.32, 46.84], [-6.12, 2.41, 45.55], [-7.06, -0.79, 45.37], [-9.8, 3.41, 45.37], [-3.81, -1.97, 45.22], [-8.82, 0.16, 43.95], [-8.03, 2.48, 43.95], [-11.5, -7.31, 43.71], [-5.35, -0.98, 43.72], [-7.66, -2.07, 41.07], [-9.2, 4.71, 41.08], [-5.72, 3.57, 40.85], [-6.53, 1.25, 40.85], [-6.12, -3.06, 39.58], [-7.5, 4.51, 39.42], [-4.76, 0.31, 39.42], [-8.43, 1.32, 39.25], [-11.86, -6.7, 37.95], [-5.01, -1.6, 37.95], [-8.54, -0.46, 37.72], [-8.33, 3.09, 37.72], [-6.08, 4.24, 35.0], [-6.26, 0.63, 35.05], [-7.31, -2.71, 34.75], [-9.56, 5.31, 34.75], [-6.18, 2.42, 33.54], [-7.09, -0.77, 33.33], [-9.81, 3.42, 33.27], [-3.84, -1.94, 33.12], [-8.85, 0.13, 31.9], [-8.03, 2.46, 31.9], [-11.54, -7.24, 31.59], [-5.4, -0.96, 31.65], [-12.29, -4.28, 53.15], [-4.57, -4.0, 53.15], [-10.33, 1.38, 52.9], [-11.15, -0.94, 52.91], [-10.74, -5.24, 51.65], [-2.88, -4.23, 51.49], [-9.38, -1.87, 51.49], [-3.82, -7.43, 51.3], [-2.64, -2.32, 50.04], [-9.61, -3.78, 50.04], [-3.94, -9.2, 49.78], [-3.72, -5.65, 49.79], [-10.63, 1.99, 47.07], [-10.84, -1.55, 47.07], [-11.92, -4.88, 46.85], [-4.94, -3.42, 46.84], [-10.73, 0.22, 45.55], [-11.67, -2.98, 45.37], [-5.19, -5.33, 45.37], [-8.42, -4.15, 45.22], [-4.22, -8.58, 43.95], [-3.42, -6.26, 43.95], [-2.28, -2.94, 43.71], [-9.95, -3.17, 43.72], [-12.26, -4.25, 41.07], [-4.59, -4.03, 41.08], [-10.33, 1.39, 40.85], [-11.14, -0.93, 40.85], [-10.73, -5.24, 39.58], [-2.89, -4.23, 39.42], [-9.37, -1.87, 39.42], [-3.82, -7.42, 39.25], [-2.64, -2.33, 37.95], [-9.62, -3.78, 37.95], [-3.93, -9.2, 37.72], [-3.72, -5.65, 37.72], [-10.67, 2.02, 34.98], [-10.9, -1.55, 35.04], [-11.94, -4.88, 34.75], [-4.94, -3.42, 34.72], [-10.76, 0.22, 33.5], [-11.72, -2.95, 33.32], [-5.2, -5.31, 33.24], [-8.45, -4.13, 33.11], [-4.26, -8.58, 31.89], [-3.41, -6.27, 31.87], [-2.29, -2.89, 31.6], [-10.02, -3.13, 31.66]], "relaxed_positions_A": [[-9.22, -7.0, 8.13], [-6.92, -1.78, 7.33], [-6.91, -3.2, 9.77], [-9.22, -4.85, 9.87], [-9.22, -6.56, 12.15], [-6.91, -1.65, 12.15], [-6.91, -3.28, 14.45], [-9.22, -4.91, 14.45], [-9.22, -6.56, 16.76], [-6.91, -1.65, 16.76], [-6.91, -3.28, 19.06], [-9.22, -4.91, 19.06], [-9.22, -6.56, 21.37], [-6.91, -1.65, 21.37], [-6.91, -3.28, 23.67], [-9.22, -4.91, 23.67], [-9.18, -6.43, 26.09], [-6.92, -1.58, 25.94], [-6.93, -3.69, 27.74], [-9.2, -5.07, 28.52], [-9.22, -0.45, 8.13], [-6.92, 4.78, 7.33], [-6.91, 3.36, 9.77], [-9.22, 1.7, 9.87], [-9.22, 0.0, 12.15], [-6.91, 4.91, 12.15], [-6.91, 3.28, 14.45], [-9.22, 1.65, 14.45], [-9.22, 0.0, 16.76], [-6.91, 4.91, 16.76], [-6.91, 3.28, 19.06], [-9.22, 1.65, 19.06], [-9.22, 0.0, 21.37], [-6.91, 4.91, 21.37], [-6.91, 3.28, 23.67], [-9.22, 1.65, 23.67], [-9.22, 0.11, 26.07], [-11.48, -8.15, 25.93], [-6.9, 2.87, 27.74], [-9.24, 1.55, 28.47], [-4.61, -7.0, 8.13], [-2.31, -1.78, 7.33], [-2.3, -3.2, 9.77], [-4.61, -4.85, 9.87], [-4.61, -6.56, 12.15], [-2.3, -1.65, 12.15], [-2.3, -3.28, 14.45], [-4.61, -4.91, 14.45], [-4.61, -6.56, 16.76], [-2.3, -1.65, 16.76], [-2.3, -3.28, 19.06], [-4.61, -4.91, 19.06], [-4.61, -6.56, 21.37], [-2.3, -1.65, 21.37], [-2.3, -3.28, 23.67], [-4.61, -4.91, 23.67], [-4.61, -6.42, 26.1], [-2.31, -1.57, 25.92], [-2.33, -3.65, 27.74], [-4.62, -5.02, 28.51], [-4.61, -0.45, 8.13], [-6.92, -8.33, 7.33], [-6.91, -9.75, 9.77], [-4.61, 1.7, 9.87], [-4.61, 0.0, 12.15], [-6.91, -8.2, 12.15], [-6.91, -9.83, 14.45], [-4.61, 1.65, 14.45], [-4.61, 0.0, 16.76], [-6.91, -8.2, 16.76], [-6.91, -9.83, 19.06], [-4.61, 1.65, 19.06], [-4.61, 0.0, 21.37], [-6.91, -8.2, 21.37], [-6.91, -9.83, 23.67], [-4.61, 1.65, 23.67], [-4.62, 0.13, 26.08], [-6.89, -8.14, 25.94], [-6.88, -10.27, 27.72], [-4.59, 1.51, 28.5], [-9.22, 6.11, 8.13], [-11.52, -1.78, 7.33], [-11.52, -3.2, 9.77], [-4.61, -11.41, 9.87], [0.0, 0.0, 12.15], [-11.52, -1.65, 12.15], [-11.52, -3.28, 14.45], [-4.61, -11.46, 14.45], [0.0, 0.0, 16.76], [-11.52, -1.65, 16.76], [-11.52, -3.28, 19.06], [-4.61, -11.46, 19.06], [0.0, 0.0, 21.37], [-11.52, -1.65, 21.37], [-11.52, -3.28, 23.67], [-4.61, -11.46, 23.67], [-4.58, -13.04, 26.05], [-11.52, -1.57, 25.92], [-11.45, -3.69, 27.69], [-4.54, -11.59, 28.42], [-3.09, 0.08, 53.15], [-9.2, -6.19, 53.15], [-5.73, -7.37, 52.9], [-6.55, -9.69, 52.9], [-1.54, -0.87, 51.65], [-7.5, -6.43, 51.48], [-4.78, -10.62, 51.49], [-8.44, -9.62, 51.3], [-7.26, -4.52, 50.03], [-5.02, -12.53, 50.03], [-3.95, 1.72, 49.78], [-8.34, -7.84, 49.78], [-6.04, -6.75, 47.07], [-6.24, -10.3, 47.07], [-2.71, -0.52, 46.85], [-9.56, -5.61, 46.84], [-6.13, -8.53, 45.54], [-2.46, 1.38, 45.37], [-9.81, -7.52, 45.37], [-13.04, -6.35, 45.22], [-4.23, 2.34, 43.95], [-8.04, -8.45, 43.95], [-6.9, -5.13, 43.71], [-5.36, -11.92, 43.72], [-3.06, 0.11, 41.06], [-9.21, -6.22, 41.07], [-5.73, -7.36, 40.84], [-6.54, -9.68, 40.84], [-1.53, -0.88, 39.57], [-7.51, -6.43, 39.42], [-4.77, -10.62, 39.42], [-8.44, -9.62, 39.24], [-7.26, -4.52, 37.95], [-5.02, -12.53, 37.95], [-3.95, 1.72, 37.71], [-8.34, -7.84, 37.72], [-6.04, -6.69, 34.97], [-6.28, -10.23, 35.09], [-2.71, -0.56, 34.81], [-9.58, -5.58, 34.73], [-6.17, -8.5, 33.5], [-2.52, 1.42, 33.45], [-9.83, -7.49, 33.27], [-13.08, -6.32, 33.13], [-4.27, 2.32, 32.0], [-8.06, -8.48, 31.9], [-6.9, -5.09, 31.6], [-5.5, -11.9, 31.73], [-7.7, -2.1, 53.15], [-9.2, 4.73, 53.15], [-5.73, 3.56, 52.9], [-6.55, 1.24, 52.9], [-6.14, -3.06, 51.65], [-7.5, 4.5, 51.48], [-4.78, 0.31, 51.49], [-8.44, 1.31, 51.3], [-11.87, -6.7, 50.03], [-5.02, -1.6, 50.03], [-8.56, -0.47, 49.78], [-8.34, 3.08, 49.78], [-6.04, 4.17, 47.07], [-6.24, 0.62, 47.07], [-7.32, -2.7, 46.85], [-9.56, 5.31, 46.84], [-6.13, 2.4, 45.54], [-7.07, -0.8, 45.37], [-9.81, 3.41, 45.37], [-3.83, -1.98, 45.22], [-8.84, 0.15, 43.95], [-8.04, 2.47, 43.95], [-11.51, -7.32, 43.71], [-5.36, -0.99, 43.72], [-7.67, -2.08, 41.06], [-9.21, 4.7, 41.07], [-5.73, 3.56, 40.84], [-6.54, 1.25, 40.84], [-6.13, -3.06, 39.57], [-7.51, 4.5, 39.42], [-4.77, 0.3, 39.42], [-8.44, 1.31, 39.24], [-11.87, -6.7, 37.95], [-5.02, -1.6, 37.95], [-8.55, -0.46, 37.71], [-8.34, 3.08, 37.72], [-6.07, 4.25, 35.0], [-6.27, 0.62, 35.06], [-7.31, -2.72, 34.76], [-9.56, 5.32, 34.76], [-6.18, 2.42, 33.56], [-7.1, -0.78, 33.35], [-9.8, 3.43, 33.28], [-3.84, -1.93, 33.11], [-8.86, 0.14, 31.93], [-8.03, 2.46, 31.91], [-11.53, -7.24, 31.6], [-5.42, -0.96, 31.65], [-12.3, -4.29, 53.15], [-4.59, -4.01, 53.15], [-10.34, 1.37, 52.9], [-11.16, -0.95, 52.9], [-10.75, -5.24, 51.65], [-2.89, -4.24, 51.48], [-9.39, -1.88, 51.49], [-3.84, -7.43, 51.3], [-2.65, -2.33, 50.03], [-9.63, -3.79, 50.03], [-3.95, -9.21, 49.78], [-3.73, -5.66, 49.78], [-10.64, 1.99, 47.07], [-10.85, -1.56, 47.07], [-11.93, -4.89, 46.85], [-4.95, -3.43, 46.84], [-10.74, 0.21, 45.54], [-11.68, -2.99, 45.37], [-5.2, -5.33, 45.37], [-8.43, -4.16, 45.22], [-4.23, -8.59, 43.95], [-3.43, -6.27, 43.95], [-2.29, -2.95, 43.71], [-9.97, -3.18, 43.72], [-12.28, -4.26, 41.06], [-4.6, -4.04, 41.07], [-10.34, 1.38, 40.84], [-11.15, -0.94, 40.84], [-10.74, -5.25, 39.57], [-2.9, -4.24, 39.42], [-9.38, -1.88, 39.42], [-3.83, -7.43, 39.24], [-2.65, -2.33, 37.95], [-9.63, -3.79, 37.95], [-3.95, -9.2, 37.71], [-3.73, -5.66, 37.72], [-10.66, 2.03, 34.99], [-10.9, -1.55, 35.04], [-11.94, -4.89, 34.76], [-4.95, -3.41, 34.73], [-10.76, 0.22, 33.51], [-11.74, -2.96, 33.33], [-5.19, -5.3, 33.25], [-8.45, -4.13, 33.11], [-4.27, -8.59, 31.89], [-3.41, -6.28, 31.88], [-2.28, -2.91, 31.61], [-10.04, -3.13, 31.66]], "largest_force_eV_per_A": 0.013}, "run_times": ["structure search with the learned potential PET-MAD and D3 (244 atoms): 694 s on 16 vCPUs (AMD EPYC).", "r²SCAN+rVV10 potentials and edges of a bulk crystal in our DFT code, 2 runs (4 to 24 atoms): 4 to 32 s each on 16 vCPUs (AMD EPYC, Intel Xeon).", "HSE06 band edges of a bulk crystal in our DFT code (4 atoms): 8 s on 16 vCPUs (AMD EPYC).", "HSE06 band edges of a bulk crystal in our DFT code (24 atoms): 33 s on 60 vCPUs (Intel Xeon).", "r²SCAN+rVV10 relaxation of a slab in our DFT code, 2 runs (244 atoms): 550 to 785 s each on 60 vCPUs (AMD EPYC).", "r²SCAN+rVV10 single point of a slab in our DFT code, 2 runs (244 atoms): 294 to 386 s each on 60 vCPUs (AMD EPYC, Intel Xeon).", "r²SCAN+rVV10 relaxation of a slab in our DFT code, 3 runs (100 to 144 atoms): 198 to 315 s each on 16 vCPUs (AMD EPYC, Intel Xeon).", "r²SCAN+rVV10 single point of a slab in our DFT code, 3 runs (100 to 144 atoms): 154 to 199 s each on 16 vCPUs (Intel Xeon).", "r²SCAN+rVV10 relaxation of a slab in our DFT code, with no result as it stopped with an error, 4 runs: 322 to 417 s each on 16 vCPUs (AMD EPYC).", "r²SCAN+rVV10 single point of a slab in our DFT code, with no result as it stopped with an error, 4 runs: 356 to 408 s each on 16 vCPUs (AMD EPYC, Intel Xeon)."]}